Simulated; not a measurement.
{"subject": "Segregation of Ag to the Σ19 (331)[1-10] symmetric tilt boundary of Cu (fcc)", "series": ["Guests at the Σ19 (331)[1-10] symmetric tilt boundary of Cu (fcc), in which the guest changes", "Ag at the grain boundaries of Cu (fcc), in which the boundary changes", "Ag at the Σ19 (331)[1-10] symmetric tilt boundary of fcc metals, in which the host changes"], "method": "Plane-wave PAW r²SCAN, at a cutoff of 450 eV, with no spin–orbit coupling, zero-point energy or entropy. The periodic cell has 224 sites and one guest for every 1.11 nm² of the boundary, 10.1 Å from its images. Its size is fixed, and its second boundary, whose atoms are held, is 11.7 Å away. The learned potential PET-MAD proposed forms at the boundary from 24 starts. r²SCAN relaxed 7 of those forms, mostly the likeliest to be lowest. The perfect crystal, in a cell of 108 sites, was searched likewise. The starts had the guest both on sites and in holes, and an atom that it replaces goes to the perfect crystal. A guest beside a vacancy wasn't tried, and a large one may lie lower there. Relaxations ran to 0.015 eV/Å, looser than the program's default, on 4 k-points with a Gaussian smearing of 0.25 eV. Each energy is a single point on 24 k-points, at a smearing of 0.15 eV, with a search for lower electronic states, extrapolated to no smearing. In those the program solves a few k-points and interpolates to the rest, which isn't its default, and the search's trials take a coarser mesh. The other cells' meshes are about as dense. The other methods are such single points on r²SCAN's lowest structures, scaled to their own volume of Cu: PBEsol (360 eV, lengths × 0.9964) and RPBE (360 eV, lengths × 1.0269). Neighbours are an element's atoms up to 1.25 times as far as its nearest. A segregation energy is a form's energy less that of the guest's lowest form in the perfect crystal, so a negative one means that the boundary binds it. Whether the guest would dissolve or precipitate isn't tested.", "known_errors": "In our tests on 14 cases in metals, twice the area moved the lowest segregation energy by 0.04 eV on average (6% of the mean size, and at most 0.20 eV), and the change in the work of separation by 0.05 eV on average (5% of the mean size, and at most 0.39 eV). Harder searches on other potentials found a form over 0.05 eV lower, in the bulk or at the boundary, in none of 40 random cases, and on the faces in 1 of 40.", "lab_check": "This sort missed its lab check, of segregation energies in metals. Differences between guests' enthalpies in one metal were off by 0.43 eV, or 139% of their measured size. The median of three of our higher-energy boundaries stood for a polycrystal. Ours is the lowest site's energy at 0 K, while a measurement is made hot, and averages over many sites.", "clean_boundary": {"method": "r²SCAN", "crystal": "fcc", "sigma": 19, "disorientation_deg": 26.53, "energy_J_m2": 0.893, "excess_volume_A": 0.22, "work_of_separation_J_m2": 2.73, "roomiest_hole_radius_A": 2.01, "roomiest_hole_radius_in_the_bulk_A": 1.79, "repeat_in_coincidence_cells": 2, "found_by": "A search of 4,883 trials on interatomic potentials, ranked by the learned PET-MAD, varied the grains' slide, the boundary's number of atoms and its repeat, at the crystal's composition. r²SCAN relaxed the lowest candidates, and this is the lowest of those that ended soundly, or the simplest that ties with it. Another form lies within 3% of its energy."}, "in_the_perfect_crystal": [{"form": "in place of Cu", "r²SCAN": {"site_without_the_guest": {"neighbours": "12 Cu at a mean 2.53 Å", "Voronoi_volume_A3": 11.4}, "guest_to_neighbours_A": {"Cu": [2.59, 2.59, 2.59, 2.59, 2.59, 2.59, 2.59, 2.59, 2.59, 2.59, 2.59, 2.59]}, "guest_Voronoi_volume_A3": 12.3, "largest_move_of_the_host_A": 0.06, "guest_Bader_charge_e": -0.17}}], "at_the_boundary": [{"form": "in place of Cu, on the plane", "such_places_per_nm2": 7.18, "r²SCAN": {"site_without_the_guest": {"neighbours": "11 Cu at a mean 2.56 Å", "Voronoi_volume_A3": 12.4}, "guest_to_neighbours_A": {"Cu": [2.46, 2.58, 2.58, 2.6, 2.61, 2.61, 2.65, 2.66, 2.8, 2.8, 2.82]}, "guest_Voronoi_volume_A3": 13.9, "largest_move_of_the_host_A": 0.19, "guest_Bader_charge_e": -0.1, "segregation_energy_eV": -0.34}}, {"form": "in place of Cu, 2.3 Å from the plane", "such_places_per_nm2": 7.18, "r²SCAN": {"site_without_the_guest": {"neighbours": "13 Cu at a mean 2.61 Å", "Voronoi_volume_A3": 12.1}, "guest_to_neighbours_A": {"Cu": [2.59, 2.59, 2.64, 2.64, 2.65, 2.65, 2.68, 2.68, 2.68, 2.68, 2.74, 2.74, 2.74]}, "guest_Voronoi_volume_A3": 13.0, "largest_move_of_the_host_A": 0.15, "guest_Bader_charge_e": -0.14, "segregation_energy_eV": -0.31}}, {"form": "in place of Cu, 1.7 Å from the plane (the roomiest site)", "such_places_per_nm2": 7.18, "r²SCAN": {"site_without_the_guest": {"neighbours": "10 Cu at a mean 2.51 Å", "Voronoi_volume_A3": 12.4}, "guest_to_neighbours_A": {"Cu": [2.45, 2.56, 2.56, 2.6, 2.6, 2.66, 2.66, 2.68, 2.68, 2.69, 2.97]}, "guest_Voronoi_volume_A3": 13.8, "largest_move_of_the_host_A": 0.22, "guest_Bader_charge_e": -0.12, "segregation_energy_eV": -0.27}}, {"form": "in place of Cu, 3.3 Å from the plane", "such_places_per_nm2": 7.18, "r²SCAN": {"site_without_the_guest": {"neighbours": "12 Cu at a mean 2.54 Å", "Voronoi_volume_A3": 11.6}, "guest_to_neighbours_A": {"Cu": [2.53, 2.56, 2.56, 2.59, 2.59, 2.63, 2.63, 2.63, 2.63, 2.66, 2.67, 2.68]}, "guest_Voronoi_volume_A3": 12.6, "largest_move_of_the_host_A": 0.17, "guest_Bader_charge_e": -0.16, "segregation_energy_eV": -0.09}}, {"form": "in place of Cu, 1.8 Å from the plane", "such_places_per_nm2": 7.18, "r²SCAN": {"site_without_the_guest": {"neighbours": "11 Cu at a mean 2.51 Å", "Voronoi_volume_A3": 11.7}, "guest_to_neighbours_A": {"Cu": [2.52, 2.52, 2.57, 2.57, 2.58, 2.58, 2.58, 2.58, 2.7, 2.7, 2.74]}, "guest_Voronoi_volume_A3": 13.2, "largest_move_of_the_host_A": 0.18, "guest_Bader_charge_e": -0.15, "segregation_energy_eV": -0.08}}, {"form": "in place of Cu, 0.9 Å from the plane", "such_places_per_nm2": 7.18, "r²SCAN": {"site_without_the_guest": {"neighbours": "10 Cu at a mean 2.48 Å", "Voronoi_volume_A3": 11.9}, "guest_to_neighbours_A": {"Cu": [2.49, 2.5, 2.5, 2.51, 2.56, 2.59, 2.59, 2.62, 2.67, 2.68, 3.01]}, "guest_Voronoi_volume_A3": 13.1, "largest_move_of_the_host_A": 0.13, "guest_Bader_charge_e": -0.16, "segregation_energy_eV": -0.06}}, {"form": "in place of Cu, 2.7 Å from the plane (the tightest site)", "such_places_per_nm2": 7.18, "r²SCAN": {"site_without_the_guest": {"neighbours": "12 Cu at a mean 2.51 Å", "Voronoi_volume_A3": 11.1}, "guest_to_neighbours_A": {"Cu": [2.53, 2.53, 2.54, 2.54, 2.56, 2.56, 2.58, 2.58, 2.58, 2.58, 2.58, 2.73]}, "guest_Voronoi_volume_A3": 12.0, "largest_move_of_the_host_A": 0.14, "guest_Bader_charge_e": -0.17, "segregation_energy_eV": 0.18}}], "lowest_form": {"segregation_energy_eV": {"r²SCAN": -0.34, "PBEsol": -0.31, "RPBE": -0.27}, "agreement": "The methods agree on the sign. In r²SCAN, PBEsol and RPBE the boundary binds the guest. They span 0.07 eV, or 21% of the largest."}, "cohesion": {"method": "The cell is parted at the weakest cut that was found for the clean boundary (others may be as weak) by 13 Å of vacuum, with a dipole correction, and relaxed. The change in the work of separation is the guest's energy on the faces less that in its lowest form at the boundary (Rice and Wang's measure), so a positive one strengthens it and a negative one embrittles it. This is ideal brittle parting, with no plasticity, and it matters only as far as the guest gathers there. r²SCAN relaxed 3 of the potential's forms on the faces.", "lab_check": "This sort passed its lab check, of the sign of a guest's effect on cohesion in metals. Most of those measurements are loose, and the size of the change is unchecked.", "with_the_guest_in_its_lowest_form_on_or_just_under_either_face": {"form": "in place of Cu, 0.3 Å beyond the outermost plane of a face", "r²SCAN": {"site_without_the_guest": {"neighbours": "7 Cu at a mean 2.48 Å"}, "guest_off_that_site_A": 0.34, "guest_to_neighbours_A": {"Cu": [2.62, 2.62, 2.63, 2.63, 2.66, 2.66, 2.69]}, "largest_move_of_the_host_A": 0.08, "guest_Bader_charge_e": -0.09, "change_in_work_function_eV": -0.04, "segregation_energy_eV": -0.76}, "change_in_work_of_separation_eV_per_guest": {"r²SCAN": -0.42, "PBEsol": -0.39, "RPBE": -0.4}, "at_this_coverage": {"r²SCAN": {"J_m2": -0.06, "percent_of_the_clean_work": -2.2}}, "agreement": "The methods agree on the sign. In r²SCAN, PBEsol and RPBE it lowers the work of separation of the boundary. They span 0.03 eV, or 7% of the largest."}, "with_the_guest_left_where_that_cut_finds_it": "the same form"}, "structure": {"about": "The lowest form at the boundary, relaxed in r²SCAN, in Å, from the guest outwards. The boundary is normal to z.", "cell": [[10.113, 0.0, 0.0], [5.057, 11.021, 0.0], [0.0, 0.0, 23.415]], "atoms": "Ag 0.00 0.00 0.00; Cu 0.01 1.53 1.92; Cu -1.29 1.23 -1.87; Cu 1.30 1.22 -1.87; Cu 0.01 -2.42 0.94; Cu -2.61 -0.11 -0.08; Cu 2.61 -0.11 -0.08; Cu -1.27 -2.05 -1.10; Cu 1.28 -2.05 -1.10; Cu -1.26 -0.68 2.40; Cu 1.28 -0.68 2.40; Cu 0.00 -0.70 -2.74; Cu 0.00 3.07 -0.94; Cu -2.51 1.45 1.75; Cu 2.52 1.46 1.75; Cu -2.51 -2.37 0.95; Cu 2.53 -2.37 0.95; Cu -2.53 -0.70 -2.72; Cu 2.54 -0.70 -2.72; Cu -1.26 3.48 1.10; Cu 1.27 3.48 1.10; Cu -2.53 3.09 -0.93; Cu 2.53 3.09 -0.93; Cu 0.01 0.73 4.20; Cu 0.01 -2.75 3.36; Cu 0.01 2.78 -3.37; Cu -3.80 1.21 -1.81; Cu 3.81 1.21 -1.81; Cu 0.00 -4.06 -1.74; Cu -3.79 -2.05 -1.10; Cu 3.80 -2.05 -1.10; Cu -3.79 -0.67 2.34; Cu 3.80 -0.67 2.34; Cu -1.26 0.76 -4.31; Cu 1.27 0.76 -4.31; Cu -1.26 -2.73 -3.49; Cu 1.27 -2.73 -3.49; Cu -1.28 2.83 3.53; Cu 1.29 2.83 3.53; Cu -1.26 -4.31 1.76; Cu 1.28 -4.31 1.76; Cu -2.52 0.72 4.14; Cu 2.54 0.72 4.14; Cu -2.52 -2.75 3.35; Cu 2.54 -2.75 3.35; Cu -2.53 2.78 -3.37; Cu 2.54 2.78 -3.37; Cu -5.06 -0.12 -0.07; Cu -2.53 -4.07 -1.75; Cu 2.53 -4.07 -1.75; Cu -1.26 -1.31 4.94; Cu 3.80 3.48 1.10; Cu 1.27 -1.31 4.94; Cu 0.00 -1.26 -5.16; Cu 0.01 5.36 0.04; Cu -1.26 4.82 -2.32; Cu 1.27 4.82 -2.32; Cu 0.01 4.83 2.71; Cu 5.06 1.46 1.73; Cu -5.05 -2.38 0.94; Cu -3.79 0.76 -4.29; Cu -5.05 -0.70 -2.71; Cu 3.80 0.76 -4.29; Cu -3.79 -2.73 -3.49; Cu 3.80 -2.73 -3.49; Cu -2.52 -1.26 -5.15; Cu 3.81 2.80 3.48; Cu 2.53 -1.26 -5.15; Cu -2.52 5.37 0.04; Cu 2.54 5.37 0.04; Cu -3.79 -4.30 1.75; Cu 5.06 3.10 -0.93; Cu -2.52 4.83 2.71; Cu 2.54 4.83 2.71; Cu 0.01 2.20 -5.87; Cu 0.00 -4.81 -4.13; Cu -3.78 -1.30 4.92; Cu 3.80 -1.30 4.92; Cu -1.26 2.22 5.88; Cu 1.27 2.22 5.88; Cu -1.26 -4.74 4.28; Cu 1.27 -4.74 4.28; Cu 3.80 4.82 -2.32; Cu 5.06 0.72 4.12; Cu 0.01 0.14 6.59; Cu -1.26 4.21 -4.94; Cu 1.27 4.21 -4.94; Cu -5.05 -2.75 3.35; Cu 5.06 2.78 -3.36; Cu 0.01 4.28 5.16; Cu -5.05 -4.07 -1.74; Cu 0.01 -3.31 5.86; Cu -2.53 2.20 -5.87; Cu 2.54 2.20 -5.87; Cu -2.52 -4.81 -4.13; Cu 2.53 -4.81 -4.13; Cu -1.26 -3.31 -5.86; Cu 1.27 -3.31 -5.86; Cu -1.26 0.19 -6.80; Cu 1.27 0.19 -6.80; Cu -2.52 0.15 6.57; Cu 2.54 0.15 6.57; Cu -2.53 4.28 5.16; Cu 2.54 4.28 5.16; Cu -2.52 -3.31 5.86; Cu 2.54 -3.31 5.86; Cu 6.33 3.48 1.10; Cu -3.79 2.21 5.86; Cu -5.05 -1.25 -5.15; Cu 3.80 2.21 5.86; Cu 5.07 5.38 0.05; Cu -3.79 -4.74 4.28; Cu 5.06 4.83 2.70; Cu 3.80 4.21 -4.94; Cu -3.79 -3.31 -5.86; Cu 6.32 2.80 3.48; Cu -1.26 -1.88 7.43; Cu 1.27 -1.88 7.43; Cu -3.79 0.19 -6.79; Cu 3.80 0.19 -6.79; Cu 0.01 -1.82 -7.60; Cu -6.31 -4.30 1.75; Cu 5.06 2.20 -5.86; Cu -5.05 -4.81 -4.12; Cu -2.52 -1.82 -7.59; Cu 2.53 -1.82 -7.59; Cu 6.32 4.82 -2.32; Cu 5.06 0.15 6.56; Cu -1.26 3.63 -7.43; Cu 1.27 3.63 -7.43; Cu 5.06 4.27 5.15; Cu -5.05 -3.31 5.85; Cu 0.01 3.70 7.60; Cu -1.26 1.61 8.24; Cu 0.01 -5.37 -6.57; Cu 1.27 1.61 8.24; Cu 0.00 1.64 -8.37; Cu -3.79 -1.87 7.42; Cu 3.80 -1.87 7.42; Cu -1.26 -5.31 6.80; Cu 1.27 -5.31 6.79; Cu -2.52 3.70 7.60; Cu 2.54 3.70 7.60; Cu -2.52 -5.37 -6.57; Cu 2.53 -5.37 -6.57; Cu -2.52 1.64 -8.37; Cu 2.53 1.64 -8.37; Cu -6.31 -4.74 4.28; Cu 0.01 -0.42 9.00; Cu 6.32 4.21 -4.94; Cu 3.80 3.63 -7.43; Cu -1.26 -3.90 -8.23; Cu 1.27 -3.90 -8.23; Cu -3.79 1.61 8.23; Cu 3.80 1.61 8.23; Cu 0.01 -3.87 8.37; Cu -6.32 -3.31 -5.86; Cu -5.05 -1.82 -7.59; Cu -2.52 -0.42 8.99; Cu 2.54 -0.42 8.99; Cu -3.79 -5.31 6.79; Cu -1.26 -0.43 -9.40; Cu 1.27 -0.43 -9.40; Cu -2.52 -3.87 8.37; Cu 2.54 -3.87 8.37; Cu 5.06 3.70 7.59; Cu -3.79 -3.90 -8.23; Cu -5.05 -5.37 -6.57; Cu 5.06 1.64 -8.37; Cu -3.79 -0.43 -9.40; Cu 3.80 -0.43 -9.40; Cu -1.26 -2.30 9.94; Cu 1.27 -2.30 9.94; Cu 0.01 -2.58 -9.97; Cu -5.05 -0.42 8.99; Cu 0.01 5.09 -9.00; Cu 0.01 2.94 9.97; Cu 6.32 3.63 -7.43; Cu -5.05 -3.87 8.37; Cu -1.26 3.21 -9.94; Cu 1.27 3.21 -9.94; Cu -2.52 -2.58 -9.97; Cu 2.54 -2.58 -9.97; Cu -2.52 5.09 -9.00; Cu 2.53 5.09 -9.00; Cu -6.31 -5.31 6.79; Cu -2.52 2.94 9.97; Cu 2.54 2.94 9.97; Cu -1.26 0.91 10.61; Cu 1.27 0.91 10.61; Cu -1.26 5.09 9.40; Cu 1.27 5.09 9.40; Cu 0.01 1.31 -10.78; Cu -3.79 -2.30 9.94; Cu 3.80 -2.30 9.94; Cu -6.32 -3.90 -8.23; Cu 3.80 3.21 -9.94; Cu -2.52 1.31 -10.78; Cu 2.54 1.31 -10.78; Cu -3.79 0.91 10.61; Cu 3.80 0.91 10.61; Cu 3.80 5.08 9.40; Cu -5.05 -2.58 -9.97; Cu 5.06 5.09 -9.00; Cu 5.06 2.94 9.97; Cu 0.01 -4.20 10.78; Cu -1.26 -4.60 -10.61; Cu 1.27 -4.60 -10.61; Cu 0.01 -0.98 11.67; Cu -2.52 -4.20 10.78; Cu 2.54 -4.20 10.78; Cu -2.52 -0.98 11.67; Cu 2.54 -0.98 11.67; Cu 5.06 1.31 -10.78; Cu -3.79 -4.60 -10.61; Cu 6.33 3.21 -9.94; Cu 6.33 5.08 9.40; Cu 0.01 4.53 -11.67; Cu -5.05 -4.20 10.78; Cu -5.05 -0.98 11.67; Cu -2.52 4.53 -11.67; Cu 2.54 4.53 -11.67; Cu -6.31 -4.60 -10.61; Cu 5.06 4.53 -11.67"}, "run_times": ["relaxations with the learned potential PET-MAD, which propose the guest's sites, 3 runs (108 to 224 atoms): 132 to 430 s each on 16 vCPUs (AMD EPYC).", "r²SCAN relaxation, 4 runs (108 to 109 atoms): 87 to 290 s each on 8 vCPUs (AMD EPYC).", "r²SCAN single point, with a search for lower electronic states, in the DFT code (108 atoms): 354 s on 16 vCPUs (AMD EPYC).", "r²SCAN single point, with a search for lower electronic states, in the DFT code, 2 runs (108 to 224 atoms): 40 to 93 s each on one H200.", "PBEsol stresses of the perfect crystal, for its lattice, in the DFT code (1 atoms): 4 s on 16 vCPUs (AMD EPYC).", "PBEsol single point, with a search for lower electronic states, in the DFT code, 2 runs (108 atoms): 292 to 319 s each on 8 vCPUs (AMD EPYC).", "RPBE stresses of the perfect crystal, for its lattice, in the DFT code (1 atoms): 5 s on 16 vCPUs (AMD EPYC).", "RPBE single point, with a search for lower electronic states, in the DFT code, 2 runs (108 atoms): 348 to 466 s each on 8 vCPUs (AMD EPYC).", "r²SCAN relaxation, 10 runs (224 atoms): 172 to 637 s each on 16 vCPUs (AMD EPYC, Intel Xeon).", "r²SCAN single point, with a search for lower electronic states, in the DFT code, 8 runs (224 atoms): 812 to 2,414 s each on 32 vCPUs (AMD EPYC, Intel Xeon).", "PBEsol single point, with a search for lower electronic states, in the DFT code, 2 runs (224 atoms): 35 to 44 s each on one H100.", "PBEsol single point, with a search for lower electronic states, in the DFT code, 2 runs (224 atoms): 33 to 48 s each on one H200.", "RPBE single point, with a search for lower electronic states, in the DFT code, 2 runs (224 atoms): 34 to 53 s each on one H100.", "RPBE single point, with a search for lower electronic states, in the DFT code, 2 runs (224 atoms): 34 to 49 s each on one H200.", "r²SCAN relaxation, 4 runs (224 to 225 atoms): 15 to 21 s each on one H100.", "r²SCAN single point, with a search for lower electronic states, in the DFT code, 2 runs (224 to 225 atoms): 90 to 94 s each on one H100."]}